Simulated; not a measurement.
{"solid": "Nb2N", "about": "A crystal that was tested as a rival to conductors in their atomic layer deposition. It may be unstable, or no solid at these temperatures. It was relaxed from a database's structure, with no shaking. No other forms were searched, so this needn't be the lowest or the usual one.", "method": "Plane-wave PAW DFT, with no Hubbard U or spin–orbit coupling. rev-vdW-DF2 made the structures, and the other functionals are single points on those. Each energy had a search for lower electronic states, and is extrapolated to no smearing. optB88-vdW is close kin to rev-vdW-DF2, so their agreement shows little, and RPBE has no dispersion, which leaves layered and molecular crystals strained or unbound. Every functional's thermal terms come from rev-vdW-DF2's harmonic phonons (by phonopy), at a fixed volume, with no electronic, magnetic or configurational entropy. Melting, sublimation and other changes of phase are ignored.", "lab_check": "This sort of solid hasn't been checked against measurements here.", "formation_in_eV_an_atom": {"from": "solid Nb and N₂ as an ideal gas at 1 bar", "static_energy": {"rev-vdW-DF2": -1.034, "r²SCAN+rVV10": -1.103, "optB88-vdW": -1.028, "RPBE": -0.814}, "agreement_on_that": "The methods agree on the sign, and range over 0.29 eV an atom, or 29% of their mean.", "enthalpy_at_298_K": {"rev-vdW-DF2": -1.032, "r²SCAN+rVV10": -1.1, "optB88-vdW": -1.025, "RPBE": -0.812}, "free_energy_at_200_°C": {"rev-vdW-DF2": -0.859, "r²SCAN+rVV10": -0.928, "optB88-vdW": -0.852, "RPBE": -0.639}, "free_energy_at_300_°C": {"rev-vdW-DF2": -0.823, "r²SCAN+rVV10": -0.891, "optB88-vdW": -0.816, "RPBE": -0.603}, "free_energy_at_400_°C": {"rev-vdW-DF2": -0.787, "r²SCAN+rVV10": -0.856, "optB88-vdW": -0.781, "RPBE": -0.567}}, "in_rev-vdW-DF2": {"space_group": "P-31m (162)", "volume_in_Å³_an_atom": 13.44, "shortest_distances_in_Å": {"Nb–Nb": 3.037, "N–N": 3.059, "N–Nb": 2.156}, "structure": {"cell": {"a_Å": 5.298, "b_Å": 5.298, "c_Å": 4.975, "alpha": 90.0, "beta": 90.0, "gamma": 120.0}, "fractional_positions": "Nb 0.0000 0.3335 0.7515; Nb 0.3335 0.0000 0.7515; Nb 0.6665 0.6665 0.7515; Nb 0.0000 0.6665 0.2485; Nb 0.6665 0.0000 0.2485; Nb 0.3335 0.3335 0.2485; N 0.6667 0.3333 0.5000; N 0.3333 0.6667 0.5000; N 0.0000 0.0000 0.0000"}, "phonons": {"atoms_in_the_supercell": 54, "highest_in_cm⁻¹_with_no_LO–TO_splitting": 592, "zero_point_energy_in_eV_an_atom": 0.059, "entropy_at_298_K_in_J/K_a_mole_of_formula_units": 62.9}}, "run_times": ["rev-vdW-DF2 relaxation of a crystal (9 atoms): 6 s on 16 vCPUs (AMD EPYC).", "rev-vdW-DF2 single point, with a search for lower electronic states (9 atoms): 13 s on 16 vCPUs (AMD EPYC).", "r²SCAN+rVV10 single point, with a search for lower electronic states (9 atoms): 42 s on 16 vCPUs (AMD EPYC).", "optB88-vdW single point, with a search for lower electronic states (9 atoms): 17 s on 16 vCPUs (AMD EPYC).", "RPBE single point, with a search for lower electronic states (9 atoms): 14 s on 16 vCPUs (AMD EPYC).", "rev-vdW-DF2 forces for phonopy's finite displacements, in the DFT code (54 atoms): 111 s on 16 vCPUs (AMD EPYC)."]}